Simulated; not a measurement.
{"series": "Adsorption of the radicals CH3, NH2, OH and F on bare C54-TiSi₂(001)", "what_changes": "the element", "about": "These values are gathered from the members' own records, and the series may have further members that aren't given here. A pair of members is compared in the methods that have both. The methods disagree on it if two put it in opposite orders, each by more than any stated margin, and it's otherwise too close to tell if one is within that margin. Signs are counted likewise. A percentage is null where the mean size is within the margin. Agreement between methods doesn't show that they're right.", "quantities": [{"quantity": "adsorption energy, in eV", "methods_and_checks": ["Plane-wave PAW DFT, with one adsorbate in a periodic slab's cell. A learned potential proposed the poses, r²SCAN+rVV10 relaxed the best, and the other functionals took its lowest structure, which they relaxed again on metals and left as it was elsewhere, so another form may be lower in them. Each value is for the lowest structure found in which the adsorbate stays whole, counted from the clean slab and the free adsorbate, and is negative for binding. A member that reacted in every start, or in effect in its lowest structure, is missing. Reactions weren't searched for and no barrier was calculated, so a member with no remark on a lower product may be only metastable too. Members can also differ in their cell, as each one's coverage shows, and unlike surfaces in their slab's thickness and in how fully they're ended."], "members": [{"member": "CH3", "note": "0.6 per nm²; C bonded to the surface's Si at 1.95 Å; counted from a metastable form of the clean slab; its class is unchecked against measurements", "r²SCAN+rVV10": -2.2, "rev-vdW-DF2": -2.31, "optB88-vdW": -2.31, "RPBE": -1.85}, {"member": "NH2", "note": "0.6 per nm²; N bonded to the surface's Ti at 2.25 Å; counted from a metastable form of the clean slab; its class is unchecked against measurements", "r²SCAN+rVV10": -3.66, "rev-vdW-DF2": -3.73, "optB88-vdW": -3.7, "RPBE": -3.16}, {"member": "OH", "note": "0.6 per nm²; O bonded to the surface's Ti at 1.82 Å; counted from a metastable form of the clean slab; its class is unchecked against measurements", "r²SCAN+rVV10": -4.37, "rev-vdW-DF2": -4.48, "optB88-vdW": -4.46, "RPBE": -4.01}, {"member": "F", "note": "0.6 per nm²; F bonded to the surface's Ti at 1.80 Å; counted from a metastable form of the clean slab; its class is unchecked against measurements", "r²SCAN+rVV10": -5.69, "rev-vdW-DF2": -5.82, "optB88-vdW": -5.81, "RPBE": -5.4}], "agreement": {"margin": 0.05, "all methods": {"on_each_member's_sign": {"agree": 4, "disagree": 0}, "on_each_pair's_order": {"agree": 6, "disagree": 0}}, "rev-vdW-DF2 against r²SCAN+rVV10": {"on_each_member's_sign": {"agree": 4, "disagree": 0}, "on_each_pair's_order": {"agree": 6, "disagree": 0}, "mean_difference": -0.105, "mean_absolute_difference_as_percent_of_the_mean_size": 2.6, "mean_absolute_difference_in_changes_between_members_as_percent_of_their_mean_size": 1.6}, "optB88-vdW against r²SCAN+rVV10": {"on_each_member's_sign": {"agree": 4, "disagree": 0}, "on_each_pair's_order": {"agree": 6, "disagree": 0}, "mean_difference": -0.09, "mean_absolute_difference_as_percent_of_the_mean_size": 2.3, "mean_absolute_difference_in_changes_between_members_as_percent_of_their_mean_size": 2.3}, "RPBE against r²SCAN+rVV10": {"on_each_member's_sign": {"agree": 4, "disagree": 0}, "on_each_pair's_order": {"agree": 6, "disagree": 0}, "mean_difference": 0.375, "mean_absolute_difference_as_percent_of_the_mean_size": 9.4, "mean_absolute_difference_in_changes_between_members_as_percent_of_their_mean_size": 5.7}}}]}